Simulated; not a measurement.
{"property": "wetting of a surface by a metal: the energies of its first pseudomorphic layers", "metal": "Os", "substrate": "Pt(100)", "series": ["Whole layers on Pt(100), by the metal", "Whole layers of Os, by the substrate"], "slab": "The slab was cut from the bulk crystal, and its lowest 2 atoms are held. Its cell has 9 atoms.", "method": "Plane-wave PAW DFT, with a dipole correction, a 17×17 k-mesh and 0.15 eV of Gaussian smearing, from which the energies are extrapolated to none. r²SCAN+rVV10 (cutoff 570 eV) chose the structures. PBEsol (420 eV), rev-vdW-DF2 (420 eV) and RPBE (420 eV) relaxed those again wherever they give a value, with no wider search. Each of these has its own lattice constant. In the DFT code each final energy had a search for lower electronic states with collinear spins, which doesn't try every magnetic order. There is no spin–orbit, zero-point or thermal term, and no vibrations were calculated. The free atom is in each method's lowest state, which needn't be the real atom's.", "search": "Each layer has one atom in the face's smallest cell. It was relaxed from each deep hollow of the best stack so far. Each method then relaxed the best again from a shifted start with no symmetry, while the other places may be saddles. The buried layer began as the first, with its atom and the substrate's top one swapped. The face's smallest cell allows nothing with a longer period, such as a slightly denser or looser layer, a dislocation, a ripple, or an alloy or antiferromagnetic order within a layer, any of which could lie lower. The clean face is unreconstructed too, which favours wetting where the real one reconstructs.", "definitions": "A layer's energy is the best stack's with it less the best without it, for each atom, over the unstrained bulk metal. If the first is negative, a whole layer is lower than large islands on this bare surface, so the metal wets it in equilibrium. If it's positive, this pseudomorphic layer alone doesn't wet.", "known_errors": "This method missed our own mark against measurements. In r²SCAN+rVV10 the first layer's sign gave the observed growth in 29 of 35 pairs, and wrongly said 'wets' in 1 and 'does not wet' in 5, while guessing that metals alone are wetted gets 29. Most of the latter misses are cobalt's. Real growth needn't be in equilibrium, and no nitride or carbide was among those pairs. On twelve of their own faces, metals' layers, which should be zero, were within 0.04 eV of it (about 1% of their cohesive energies). The smallest cell can hold a layer that isn't stable. Growing a stack layer by layer can miss a lower one. ", "doubts": ["Some of these results are doubtful; see the notes after them."], "layers'_energies_over_the_bulk_metal_eV": {"layer 1": {"r²SCAN+rVV10": 1.3, "PBEsol": 1.25, "rev-vdW-DF2": 1.24, "RPBE": 1.28}, "layer 2": {"r²SCAN+rVV10": -0.25, "PBEsol": -0.26, "rev-vdW-DF2": -0.26, "RPBE": -0.27}, "layer 3": {"r²SCAN+rVV10": 0.47, "PBEsol": 0.44, "rev-vdW-DF2": 0.45, "RPBE": 0.47}}, "agreement_on_the_sign": {"layer 1": "all 4 methods agree", "layer 2": "all 4 methods agree", "layer 3": "all 4 methods agree"}, "first_layer's_change_of_the_surface_energy_J_per_m2": {"r²SCAN+rVV10": 2.71, "PBEsol": 2.6, "rev-vdW-DF2": 2.53, "RPBE": 2.58}, "first_layer's_binding_against_free_atoms_eV": {"r²SCAN+rVV10": 7.26, "PBEsol": 8.21, "rev-vdW-DF2": 7.48, "RPBE": 6.31}, "first_layer_buried_under_the_substrate's_top_layer_over_lying_on_it_eV": {"r²SCAN+rVV10": -1.15, "PBEsol": -1.15, "rev-vdW-DF2": -1.11, "RPBE": -1.14}, "free_atom's_unpaired_electrons": {"r²SCAN+rVV10": 4.0, "PBEsol": 4.0, "rev-vdW-DF2": 4.0, "RPBE": 4.0}, "bulk_metal_cohesive_energy_eV": {"r²SCAN+rVV10": 8.56, "PBEsol": 9.46, "rev-vdW-DF2": 8.71, "RPBE": 7.59}, "in_r²SCAN+rVV10": {"surface_cell_ang": [[2.776, 0.0], [0.0, 2.776]], "bulk_metal": "hcp, with a = 2.731 Å and c = 4.309 Å", "principal_strains_of_the_layers_percent": {"against fcc (100) at the same volume per atom": [2.8, 2.8]}, "clean_slab": {"work_function_eV": 5.81}, "with 1 layer": {"neighbours_beneath_from_the_first_layer_up": ["4 Pt at 2.64 Å, and straight above Pt at a depth of 3.80 Å"], "bader_charges_from_the_first_layer_up_e": [0.17], "Hirshfeld_moments_from_the_first_layer_up_muB": [0.57], "top_layer's_d_band_centre_within_-10_to_8_eV_of_the_Fermi_level_eV": -1.55, "work_function_eV": 5.71, "atoms_ang": ["Pt 0.000 0.000 2.000", "Pt 1.388 1.388 3.963", "Pt 0.000 0.000 5.913", "Pt 1.388 1.388 7.873", "Pt 0.000 0.000 9.837", "Pt 1.388 1.388 11.797", "Pt 0.000 0.000 13.765", "Pt 1.388 1.388 15.757", "Pt 0.000 0.000 17.788", "Os 1.388 1.388 19.554"]}, "with 2 layers": {"neighbours_beneath_from_the_first_layer_up": ["4 Pt at 2.79 Å, and straight above Pt at a depth of 3.99 Å", "4 Os at 2.55 Å, and straight above Pt at a depth of 3.62 Å"], "bader_charges_from_the_first_layer_up_e": [0.26, -0.05], "Hirshfeld_moments_from_the_first_layer_up_muB": [0.0, 0.01], "top_layer's_d_band_centre_within_-10_to_8_eV_of_the_Fermi_level_eV": -1.63, "work_function_eV": 5.34, "atoms_ang": ["Pt 0.000 0.000 2.000", "Pt 1.388 1.388 3.963", "Pt 0.001 0.001 5.914", "Pt 1.389 1.389 7.879", "Pt 0.002 0.002 9.845", "Pt 1.391 1.391 11.808", "Pt 0.004 0.004 13.770", "Pt 1.392 1.392 15.748", "Pt 0.005 0.005 17.758", "Os 1.392 1.392 19.741", "Os 2.780 2.780 21.374"]}, "with 3 layers": {"neighbours_beneath_from_the_first_layer_up": ["4 Pt at 2.71 Å, and straight above Pt at a depth of 3.89 Å", "3 Os at 2.74 Å and 1 Os at 2.75 Å, and straight above Pt at a depth of 3.79 Å", "4 Os at 2.61 Å, and straight above Os at a depth of 3.64 Å"], "bader_charges_from_the_first_layer_up_e": [0.17, 0.09, -0.06], "Hirshfeld_moments_from_the_first_layer_up_muB": [-0.04, -0.06, -0.48], "top_layer's_d_band_centre_within_-10_to_8_eV_of_the_Fermi_level_eV": -1.5, "work_function_eV": 5.3, "atoms_ang": ["Pt 0.000 0.000 2.000", "Pt 1.388 1.388 3.963", "Pt 0.000 0.000 5.912", "Pt 1.388 1.388 7.874", "Pt 0.000 0.000 9.838", "Pt 1.388 1.388 11.799", "Pt 0.000 0.000 13.765", "Pt 1.388 1.388 15.744", "Pt 0.000 0.000 17.763", "Os 1.388 1.388 19.632", "Os 2.775 2.775 21.550", "Os 4.162 4.162 23.270"]}, "with the buried layer": {"top_atoms_ang": ["Pt 0.000 0.000 13.790", "Pt 1.388 1.388 15.801", "Os 0.000 0.000 17.642", "Pt 1.388 1.388 19.442"]}}, "notes_on_the_results": {"doubts": ["The program questioned the state or energy of the stack of 2 in r²SCAN+rVV10 (unconfirmed_state) and the stack of 3 in r²SCAN+rVV10 (unconfirmed_state)."]}, "run_times": ["r²SCAN+rVV10 relaxation of a bulk metal in the DFT code, 2 runs (1 to 2 atoms): 10 to 18 s each on 8 vCPUs (AMD EPYC).", "r²SCAN+rVV10 relaxation of a clean slab (9 atoms): 249 s on 16 vCPUs (AMD EPYC).", "r²SCAN+rVV10 relaxation of whole layers, with the search for lower states, in the DFT code, 4 runs (10 to 12 atoms): 429 to 2,319 s each on 8 vCPUs (AMD EPYC).", "r²SCAN+rVV10 relaxation of whole layers from a shifted start, with no symmetry, in the DFT code, 8 runs (10 to 12 atoms): 139 to 1,342 s each on 8 vCPUs (AMD EPYC, Intel Xeon).", "PBEsol relaxation of a bulk metal in the DFT code, 2 runs (1 to 2 atoms): 7 to 9 s each on 8 vCPUs (AMD EPYC).", "PBEsol relaxation of a clean slab (9 atoms): 7 s on 16 vCPUs (AMD EPYC).", "PBEsol relaxation of whole layers, with the search for lower states, in the DFT code, 4 runs (10 to 12 atoms): 104 to 163 s each on 8 vCPUs (AMD EPYC).", "PBEsol relaxation of whole layers from a shifted start, with no symmetry, in the DFT code, 4 runs (10 to 12 atoms): 63 to 223 s each on 8 vCPUs (AMD EPYC).", "rev-vdW-DF2 relaxation of a bulk metal in the DFT code, 2 runs (1 to 2 atoms): 9 to 17 s each on 8 vCPUs (AMD EPYC).", "rev-vdW-DF2 relaxation of a clean slab (9 atoms): 7 s on 16 vCPUs (AMD EPYC).", "rev-vdW-DF2 relaxation of whole layers, with the search for lower states, in the DFT code, 4 runs (10 to 12 atoms): 108 to 174 s each on 8 vCPUs (AMD EPYC).", "rev-vdW-DF2 relaxation of whole layers from a shifted start, with no symmetry, in the DFT code, 4 runs (10 to 12 atoms): 78 to 126 s each on 8 vCPUs (AMD EPYC).", "RPBE relaxation of a bulk metal in the DFT code, 2 runs (1 to 2 atoms): 8 to 9 s each on 8 vCPUs (AMD EPYC).", "RPBE relaxation of a clean slab (9 atoms): 8 s on 16 vCPUs (AMD EPYC).", "RPBE relaxation of whole layers, with the search for lower states, in the DFT code, 4 runs (10 to 12 atoms): 123 to 303 s each on 8 vCPUs (AMD EPYC).", "RPBE relaxation of whole layers from a shifted start, with no symmetry, in the DFT code, 4 runs (10 to 12 atoms): 98 to 215 s each on 8 vCPUs (AMD EPYC).", "r²SCAN+rVV10 single point of a clean slab, with the search for lower states, in the DFT code (9 atoms): 249 s on 16 vCPUs (AMD EPYC).", "r²SCAN+rVV10 states of a free atom in the DFT code (1 atoms): 363 s on 8 vCPUs (AMD EPYC).", "PBEsol single point of a clean slab, with the search for lower states, in the DFT code (9 atoms): 45 s on 16 vCPUs (AMD EPYC).", "PBEsol states of a free atom in the DFT code (1 atoms): 23 s on 8 vCPUs (AMD EPYC).", "rev-vdW-DF2 single point of a clean slab, with the search for lower states, in the DFT code (9 atoms): 49 s on 16 vCPUs (AMD EPYC).", "rev-vdW-DF2 states of a free atom in the DFT code (1 atoms): 43 s on 8 vCPUs (AMD EPYC).", "RPBE single point of a clean slab, with the search for lower states, in the DFT code (9 atoms): 49 s on 16 vCPUs (AMD EPYC).", "RPBE states of a free atom in the DFT code (1 atoms): 55 s on 8 vCPUs (AMD EPYC)."]}